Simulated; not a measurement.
{"material": "P-4m2 Si₃Ge(112) [diamond structure (110)] on Fm-3m BaS(100)", "family": "junctions of semiconductors and insulators", "design": {"substrate": "BaS", "film": "Si3Ge", "fit": 1}, "method": "One abrupt interface between two stoichiometric slabs in vacuum, at 0 K, with the film strained to the substrate. Indices are on the axes of each space group's standard setting. Each crystal was relaxed beforehand in r²SCAN+rVV10 in VASP. The learned potential PET-MAD ranked its faces and endings, and with D3 chose the arrangement, and but for magnetic metals and some other magnets set the film's thinning and inner displacements and each slab's far face, which DFT holds as they are. r²SCAN+rVV10 in our DFT code (PAW, 480 eV, dipole correction) relaxed up to 6 Å on each side of the interface, and the same atoms of each slab alone, for up to three pairs of endings. The values are those of the pair with the highest work of separation less the cost of its two cuts, which is the potential's less what the bare slabs gain in DFT. Band edges are those of the unstrained bulk crystals in HSE06, plus any spin–orbit shift from r²SCAN in VASP, lined up by the atoms' potentials in each slab's middle, and followed to the interface along any field there.", "check_against_measurements": {"summary": "The valence offsets were compared with published measurements on 103 pairs, whatever face was measured, and the conduction offsets on 40, many of them derived from measured gaps. They were 0.91 and 0.93 eV off (root mean square). Half of the valence offsets were within 0.38 eV, but 19 missed by over 1 eV, and the worst by 3.9 eV. Sorted afterwards, those with a face that is said to be made neutral by a partly filled plane, or with a warning of a field, did no better than predicting no change, and those with a gap of over 6 eV were about 1.2 eV off. The work and the dipole are unchecked. About a fifth of the library was added after this comparison: most of its magnets, ordered alloys and semimetals, every crystal of over 24 atoms, and those with Pr, Nd or a noble gas.", "properties": {"valence offset": {"bar": "missed, with a mean error in a change of 0.92 eV, against a bar of 0.35 and 1.76 for predicting no change", "least_change_taken_as_resolved": "0.95 eV"}, "conduction offset": {"bar": "missed, with a mean error in a change of 0.70 eV, against a bar of 0.35 and 1.42 for predicting no change", "least_change_taken_as_resolved": "0.95 eV"}}}, "known_limit": "Our DFT code often warns that a k-mesh, which is shifted off Γ, lacks the crystal's symmetry. For 107 bulk crystals with that warning, the HSE06 gaps were within 0.1 eV of VASP's. Its effect on the slabs is untested.", "warnings": ["Si₃Ge is a small ordered cell, which stands for a crystal whose mixed atoms are usually disordered. Its gap and band edges may differ from a random one's by a few tenths of an eV.", "Nothing tests how far the two crystals would react in time, or whether this interface could be grown. Other faces, endings or oxygen contents can give very different values."], "caution": "Some of these results are doubtful; see the notes after them.", "substrate": {"formula": "BaS", "space_group": "Fm-3m", "lattice_lengths_A": [6.388, 6.388, 6.388], "face": "(100)", "cells_in_the_ending": 1, "outer_planes_before_relaxing": "BaS, BaS at 3.2 Å", "on_the_relaxed_bare_face": "each element's outermost atom lies at a depth of 0.0 Å for Ba and 0.0 Å for S", "hse06_gap_eV": 3.07, "r2scan_rvv10_gap_without_spin_orbit_coupling_eV": 2.5, "spin_orbit_coupling_included": true, "bare_ionisation_energy_eV": 4.93, "bare_electron_affinity_eV": 1.86}, "film": {"formula": "Si3Ge", "space_group": "P-4m2", "lattice_lengths_A": [3.868, 3.868, 5.496], "face": "(112)", "cells_in_the_ending": 1, "outer_planes_before_relaxing": "Si₃Ge, Si₃Ge at 2.0 Å", "on_the_relaxed_bare_face": "each element's outermost atom lies at a depth of 0.0 Å for Ge and 0.3 Å for Si", "note": "The lattice lengths are the unstrained crystal's, and the bare levels the strained film's.", "hse06_gap_eV": 0.82, "r2scan_rvv10_gap_without_spin_orbit_coupling_eV": 0.47, "spin_orbit_coupling_included": true, "bare_ionisation_energy_eV": 5.19, "bare_electron_affinity_eV": 4.37}, "fit": "3 cells of Si₃Ge(112) on 6 of BaS(100), with [20-1] along [011], in 122.4 Å² and 228 atoms; the film is strained by +1.1% and −4.8% in the plane and +1.1% along its normal", "values": {"valence_offset_eV": 2.23, "conduction_offset_eV": -0.01, "work_of_separation_J_per_m2": 0.57, "shortest_distance_across_A": 2.23, "interface_dipole_eV": 2.49, "alignment": "between types I and II, as the two conduction edges are nearly level"}, "standard_errors": {}, "definitions": {"valence_offset_eV": "The film's valence edge less the substrate's.", "conduction_offset_eV": "The film's conduction edge less the substrate's.", "work_of_separation_J_per_m2": "The energy to part the interface into two relaxed slabs, with the film still strained.", "shortest_distance_across_A": "The shortest distance between an atom of the substrate and one of the film.", "interface_dipole_eV": "How far joining raises the film's levels against the substrate's, from where a common vacuum level puts them."}, "search": ["the learned potential PET-MAD, with D3's dispersion, relaxed 32 placings, and has a work of separation of 0.59 J/m² for this one", "BaS ends, before relaxing and in one cell of its face, in BaS, BaS at 3.2 Å", "Si₃Ge ends, before relaxing and in one cell of its face, in Si₃Ge, Si₃Ge at 2.0 Å", "Si₃Ge's indices are on its ordered cell's axes, and its (112) is the (110) face of its parent diamond structure", "the far face of Si₃Ge, away from the interface, is capped with hydrogen, which the count of atoms includes"], "other_endings": [], "bonding": "shortest distance across 2.23 Å (Si–S, the film's atom first); contacts within 1.17 times their covalent radii and 0.7 Å of both atoms' shortest: Si–S 1.6 per nm² at 2.23–2.24 Å, Ge–S 0.8 per nm² at 2.57 Å, Ge–Ba 1.6 per nm² at 3.18–3.23 Å, Si–Ba 4.9 per nm² at 3.25–3.64 Å", "structure": {"cell_A": [[9.034, 0.0, 0.0], [0.0, 13.551, 0.0], [0.0, 0.0, 56.0]], "symbols": "Ba S Ba S Ba S Ba S Ba S Ba S Ba S Ba S Ba S Ba S Ba S Ba S Ba S Ba S Ba S Ba S Ba S Ba S Ba S Ba S Ba S Ba S Ba S Ba S Ba S Ba S Ba S Ba S Ba S Ba S Ba S Ba S Ba S Ba S Ba S Ba S Si Ge Si Si Si Ge Si Si Si Ge Si Si Si Ge Si Si Si Ge Si Si Si Ge Si Si Si Ge Si Si Si Ge Si Si Si Ge Si Si Si Ge Si Si Si Ge Si Si Si Ge Si Si H H H H Si Ge Si Si Si Ge Si Si Si Ge Si Si Si Ge Si Si Si Ge Si Si Si Ge Si Si Si Ge Si Si Si Ge Si Si Si Ge Si Si Si Ge Si Si Si Ge Si Si Si Ge Si Si H H H H Si Ge Si Si Si Ge Si Si Si Ge Si Si Si Ge Si Si Si Ge Si Si Si Ge Si Si Si Ge Si Si Si Ge Si Si Si Ge Si Si Si Ge Si Si Si Ge Si Si Si Ge Si Si H H H H", "substrate_atoms": 72, "positions_from_the_learned_potential_A": [[2.26, 2.26, 7.1], [0.0, 0.0, 7.1], [0.0, 0.0, 10.24], [2.26, 2.26, 10.23], [2.26, 2.26, 13.44], [0.0, 0.0, 13.44], [0.0, 0.0, 16.64], [2.26, 2.26, 16.64], [2.26, 2.26, 19.86], [8.99, 13.53, 19.91], [0.11, 13.53, 23.17], [2.27, 2.23, 22.96], [2.26, 6.78, 7.1], [0.0, 4.52, 7.1], [0.0, 4.52, 10.24], [2.26, 6.78, 10.23], [2.26, 6.78, 13.44], [-0.0, 4.52, 13.44], [-0.0, 4.52, 16.64], [2.26, 6.78, 16.64], [2.27, 6.77, 19.77], [9.01, 4.55, 19.85], [0.07, 4.52, 23.14], [2.27, 6.74, 22.74], [2.26, 11.29, 7.1], [0.0, 9.04, 7.1], [0.0, 9.04, 10.24], [2.26, 11.3, 10.23], [2.26, 11.29, 13.44], [-0.0, 9.03, 13.44], [-0.0, 9.03, 16.64], [2.26, 11.29, 16.64], [2.27, 11.3, 19.82], [8.97, 9.03, 19.85], [0.2, 9.06, 23.06], [2.27, 11.34, 22.83], [6.78, 2.26, 7.1], [4.52, 0.0, 7.1], [4.52, 0.0, 10.24], [6.78, 2.26, 10.23], [6.78, 2.26, 13.44], [4.52, -0.0, 13.44], [4.52, -0.0, 16.64], [6.78, 2.26, 16.64], [6.77, 2.28, 19.83], [4.57, 13.53, 19.86], [4.53, 0.08, 23.12], [6.69, 2.39, 22.91], [6.78, 6.78, 7.1], [4.52, 4.52, 7.1], [4.52, 4.52, 10.24], [6.78, 6.78, 10.23], [6.78, 6.78, 13.44], [4.52, 4.52, 13.44], [4.52, 4.52, 16.64], [6.78, 6.78, 16.64], [6.77, 6.76, 19.77], [4.55, 4.55, 19.89], [4.36, 4.53, 23.23], [6.81, 6.92, 24.02], [6.78, 11.29, 7.1], [4.52, 9.04, 7.1], [4.52, 9.04, 10.24], [6.78, 11.3, 10.23], [6.78, 11.29, 13.44], [4.52, 9.03, 13.44], [4.52, 9.03, 16.64], [6.78, 11.29, 16.64], [6.78, 11.29, 19.76], [4.6, 9.04, 19.9], [4.33, 8.96, 23.19], [6.88, 10.96, 23.96], [4.23, 6.77, 47.7], [6.56, 6.7, 47.69], [3.53, 8.98, 47.67], [7.25, 4.44, 47.67], [4.22, 10.13, 45.75], [3.55, 5.59, 45.75], [6.55, 3.34, 45.73], [7.26, 7.83, 45.72], [7.23, 4.48, 43.8], [3.54, 8.97, 43.79], [6.55, 6.73, 43.78], [4.25, 6.7, 43.76], [7.22, 7.88, 41.84], [6.55, 3.32, 41.84], [3.53, 5.6, 41.82], [4.25, 10.08, 41.82], [4.22, 6.74, 39.88], [6.55, 6.71, 39.88], [3.54, 8.98, 39.86], [7.27, 4.43, 39.86], [4.23, 10.12, 37.92], [3.55, 5.57, 37.92], [6.56, 3.33, 37.9], [7.28, 7.81, 37.9], [7.25, 4.47, 35.96], [3.56, 8.95, 35.96], [6.57, 6.72, 35.95], [4.27, 6.68, 35.94], [7.25, 7.86, 34.01], [6.57, 3.3, 34.0], [3.56, 5.58, 33.99], [4.28, 10.06, 33.98], [4.25, 6.72, 32.05], [6.58, 6.68, 32.04], [3.57, 8.96, 32.03], [7.3, 4.41, 32.02], [4.27, 10.13, 30.14], [3.54, 5.57, 30.07], [6.58, 3.32, 30.09], [7.31, 7.8, 30.02], [6.98, 4.4, 28.03], [3.54, 9.01, 28.2], [6.63, 6.74, 28.02], [4.34, 6.8, 28.17], [7.45, 7.79, 25.97], [0.86, 7.87, 26.01], [3.58, 5.41, 26.55], [4.25, 10.08, 26.24], [3.65, 6.06, 48.88], [7.17, 7.41, 48.9], [4.06, 9.69, 48.88], [6.69, 3.74, 48.86], [7.24, 11.29, 47.7], [0.54, 11.21, 47.69], [6.54, 13.5, 47.67], [1.23, 8.96, 47.67], [7.23, 1.1, 45.75], [6.56, 10.11, 45.75], [0.53, 7.85, 45.73], [1.24, 12.35, 45.72], [1.21, 9.0, 43.8], [6.55, 13.49, 43.79], [0.53, 11.25, 43.78], [7.27, 11.22, 43.76], [1.2, 12.39, 41.84], [0.52, 7.84, 41.84], [6.55, 10.12, 41.82], [7.26, 1.05, 41.82], [7.23, 11.26, 39.88], [0.53, 11.22, 39.88], [6.55, 13.5, 39.86], [1.25, 8.95, 39.86], [7.24, 1.09, 37.92], [6.56, 10.09, 37.92], [0.54, 7.85, 37.9], [1.25, 12.33, 37.9], [1.22, 8.99, 35.96], [6.57, 13.47, 35.96], [0.54, 11.23, 35.95], [7.28, 11.19, 35.94], [1.23, 12.37, 34.01], [0.55, 7.82, 34.0], [6.57, 10.1, 33.99], [7.29, 1.02, 33.98], [7.26, 11.24, 32.05], [0.56, 11.2, 32.04], [6.58, 13.48, 32.03], [1.28, 8.92, 32.02], [7.29, 1.07, 30.08], [6.6, 10.09, 30.02], [0.56, 7.79, 30.1], [1.26, 12.32, 30.06], [1.21, 8.85, 28.14], [6.58, 13.47, 28.09], [0.56, 11.1, 28.16], [7.3, 11.18, 27.96], [1.61, 12.46, 26.62], [3.84, 12.41, 26.0], [6.56, 10.04, 25.96], [7.23, 0.71, 25.94], [6.66, 10.58, 48.88], [1.15, 11.92, 48.9], [7.07, 0.65, 48.88], [0.66, 8.26, 48.86], [1.22, 2.25, 47.7], [3.55, 2.18, 47.69], [0.52, 4.47, 47.67], [4.24, 13.47, 47.67], [1.21, 5.61, 45.75], [0.54, 1.08, 45.75], [3.54, 12.37, 45.73], [4.25, 3.31, 45.72], [4.22, 13.52, 43.8], [0.53, 4.45, 43.79], [3.54, 2.21, 43.78], [1.24, 2.18, 43.76], [4.21, 3.36, 41.84], [3.53, 12.36, 41.84], [0.52, 1.09, 41.82], [1.24, 5.56, 41.82], [1.21, 2.23, 39.88], [3.54, 2.19, 39.88], [0.53, 4.47, 39.86], [4.26, 13.46, 39.86], [1.22, 5.61, 37.92], [0.54, 1.05, 37.92], [3.55, 12.37, 37.9], [4.27, 3.29, 37.9], [4.23, 13.51, 35.96], [0.54, 4.44, 35.96], [3.56, 2.2, 35.95], [1.26, 2.16, 35.94], [4.24, 3.34, 34.01], [3.56, 12.34, 34.0], [0.55, 1.06, 33.99], [1.27, 5.54, 33.98], [1.24, 2.2, 32.05], [3.57, 2.17, 32.04], [0.56, 4.45, 32.03], [4.29, 13.44, 32.02], [1.16, 5.52, 30.03], [0.61, 1.08, 30.03], [3.56, 12.35, 30.09], [4.28, 3.3, 30.09], [4.21, 13.46, 28.14], [0.4, 4.44, 27.96], [3.7, 2.2, 28.1], [1.36, 2.27, 28.05], [5.05, 3.58, 26.66], [6.99, 3.02, 25.31], [0.4, 0.81, 26.55], [1.35, 5.48, 26.03], [0.64, 1.55, 48.88], [4.16, 2.89, 48.9], [1.05, 5.17, 48.88], [3.68, 12.78, 48.86]], "relaxed_positions_A": [[2.26, 2.26, 7.1], [0.0, 0.0, 7.1], [0.0, 0.0, 10.24], [2.26, 2.26, 10.23], [2.26, 2.26, 13.44], [0.0, 0.0, 13.44], [0.0, 0.0, 16.64], [2.26, 2.26, 16.64], [2.27, 2.27, 19.88], [9.01, 13.53, 19.9], [0.16, 13.52, 23.2], [2.27, 2.23, 22.96], [2.26, 6.78, 7.1], [0.0, 4.52, 7.1], [0.0, 4.52, 10.24], [2.26, 6.78, 10.23], [2.26, 6.78, 13.44], [0.0, 4.52, 13.44], [0.0, 4.52, 16.64], [2.26, 6.78, 16.64], [2.28, 6.77, 19.79], [9.03, 4.55, 19.83], [0.07, 4.52, 23.11], [2.32, 6.75, 22.76], [2.26, 11.29, 7.1], [0.0, 9.04, 7.1], [0.0, 9.04, 10.24], [2.26, 11.3, 10.23], [2.26, 11.29, 13.44], [0.0, 9.03, 13.44], [0.0, 9.03, 16.64], [2.26, 11.29, 16.64], [2.29, 11.31, 19.81], [8.99, 9.03, 19.86], [0.23, 9.06, 23.1], [2.32, 11.34, 22.8], [6.78, 2.26, 7.1], [4.52, 0.0, 7.1], [4.52, 0.0, 10.24], [6.78, 2.26, 10.23], [6.78, 2.26, 13.44], [4.52, 0.0, 13.44], [4.52, 0.0, 16.64], [6.78, 2.26, 16.64], [6.8, 2.29, 19.83], [4.58, 13.53, 19.84], [4.58, 0.12, 23.08], [6.74, 2.38, 22.87], [6.78, 6.78, 7.1], [4.52, 4.52, 7.1], [4.52, 4.52, 10.24], [6.78, 6.78, 10.23], [6.78, 6.78, 13.44], [4.52, 4.52, 13.44], [4.52, 4.52, 16.64], [6.78, 6.78, 16.64], [6.78, 6.77, 19.79], [4.56, 4.54, 19.88], [4.38, 4.52, 23.27], [6.78, 6.89, 24.0], [6.78, 11.29, 7.1], [4.52, 9.04, 7.1], [4.52, 9.04, 10.24], [6.78, 11.3, 10.23], [6.78, 11.29, 13.44], [4.52, 9.03, 13.44], [4.52, 9.03, 16.64], [6.78, 11.29, 16.64], [6.8, 11.29, 19.77], [4.61, 9.04, 19.86], [4.39, 9.0, 23.13], [6.89, 10.97, 23.98], [4.18, 6.77, 47.69], [6.51, 6.69, 47.68], [3.48, 8.98, 47.66], [7.2, 4.44, 47.66], [4.18, 10.13, 45.75], [3.5, 5.59, 45.74], [6.5, 3.33, 45.72], [7.22, 7.83, 45.71], [7.18, 4.48, 43.79], [3.49, 8.96, 43.78], [6.5, 6.72, 43.77], [4.21, 6.69, 43.76], [7.18, 7.87, 41.83], [6.5, 3.32, 41.83], [3.49, 5.6, 41.81], [4.21, 10.08, 41.81], [4.17, 6.74, 39.87], [6.51, 6.7, 39.87], [3.5, 8.98, 39.86], [7.22, 4.43, 39.85], [4.18, 10.12, 37.92], [3.5, 5.57, 37.91], [6.51, 3.33, 37.9], [7.23, 7.81, 37.89], [7.2, 4.47, 35.96], [3.51, 8.95, 35.95], [6.52, 6.71, 35.94], [4.23, 6.67, 35.93], [7.21, 7.85, 34.0], [6.53, 3.3, 33.99], [3.52, 5.58, 33.98], [4.23, 10.06, 33.97], [4.2, 6.72, 32.04], [6.53, 6.68, 32.03], [3.52, 8.96, 32.02], [7.25, 4.4, 32.01], [4.23, 10.12, 30.12], [3.49, 5.55, 30.06], [6.53, 3.31, 30.08], [7.26, 7.8, 30.02], [6.95, 4.42, 28.04], [3.47, 9.02, 28.2], [6.59, 6.75, 28.0], [4.31, 6.83, 28.17], [7.42, 7.77, 25.96], [0.82, 7.84, 26.04], [3.47, 5.32, 26.7], [4.21, 10.02, 26.21], [3.61, 6.06, 48.87], [7.13, 7.4, 48.9], [4.01, 9.68, 48.87], [6.64, 3.74, 48.85], [7.2, 11.28, 47.69], [0.49, 11.21, 47.68], [6.49, 13.5, 47.66], [1.18, 8.95, 47.66], [7.19, 1.09, 45.75], [6.51, 10.11, 45.74], [0.48, 7.85, 45.72], [1.19, 12.34, 45.71], [1.16, 9.0, 43.79], [6.5, 13.48, 43.78], [0.48, 11.24, 43.77], [7.22, 11.21, 43.76], [1.16, 12.39, 41.83], [0.48, 7.84, 41.83], [6.5, 10.12, 41.81], [7.22, 1.04, 41.81], [7.19, 11.26, 39.87], [0.48, 11.22, 39.87], [6.51, 13.5, 39.86], [1.2, 8.94, 39.85], [7.19, 1.09, 37.92], [6.51, 10.08, 37.91], [0.49, 7.85, 37.9], [1.21, 12.32, 37.89], [1.18, 8.99, 35.96], [6.52, 13.47, 35.95], [0.5, 11.23, 35.94], [7.24, 11.19, 35.93], [1.18, 12.37, 34.0], [0.51, 7.82, 33.99], [6.53, 10.1, 33.98], [7.25, 1.02, 33.97], [7.21, 11.23, 32.04], [0.51, 11.2, 32.03], [6.54, 13.48, 32.02], [1.23, 8.92, 32.01], [7.2, 1.05, 30.03], [6.57, 10.09, 30.0], [0.51, 7.8, 30.1], [1.21, 12.32, 30.08], [1.14, 8.87, 28.15], [6.49, 13.43, 28.02], [0.52, 11.11, 28.18], [7.26, 11.17, 27.94], [1.67, 12.51, 26.75], [3.82, 12.31, 25.85], [6.53, 10.01, 25.96], [7.19, 0.73, 25.87], [6.62, 10.58, 48.87], [1.1, 11.92, 48.9], [7.02, 0.65, 48.87], [0.62, 8.26, 48.85], [1.17, 2.25, 47.69], [3.5, 2.18, 47.68], [0.47, 4.46, 47.66], [4.19, 13.47, 47.66], [1.17, 5.61, 45.75], [0.49, 1.07, 45.74], [3.49, 12.37, 45.72], [4.2, 3.31, 45.71], [4.17, 13.51, 43.79], [0.48, 4.45, 43.78], [3.49, 2.21, 43.77], [1.2, 2.18, 43.76], [4.17, 3.36, 41.83], [3.49, 12.35, 41.83], [0.48, 1.08, 41.81], [1.19, 5.56, 41.81], [1.16, 2.22, 39.87], [3.5, 2.19, 39.87], [0.48, 4.46, 39.86], [4.21, 13.46, 39.85], [1.17, 5.6, 37.92], [0.49, 1.05, 37.91], [3.5, 12.36, 37.9], [4.22, 3.29, 37.89], [4.19, 13.5, 35.96], [0.5, 4.43, 35.95], [3.51, 2.2, 35.94], [1.22, 2.16, 35.93], [4.2, 3.34, 34.0], [3.52, 12.33, 33.99], [0.51, 1.06, 33.98], [1.22, 5.54, 33.97], [1.19, 2.2, 32.04], [3.52, 2.16, 32.03], [0.51, 4.44, 32.02], [4.24, 13.44, 32.01], [1.13, 5.55, 30.03], [0.53, 1.06, 30.02], [3.51, 12.34, 30.09], [4.24, 3.28, 30.09], [4.04, 13.4, 28.07], [0.36, 4.48, 27.98], [3.65, 2.18, 28.1], [1.32, 2.33, 28.07], [5.04, 3.55, 26.7], [7.0, 3.1, 25.32], [0.31, 0.79, 26.71], [1.31, 5.47, 25.98], [0.59, 1.54, 48.87], [4.11, 2.89, 48.9], [1.0, 5.17, 48.87], [3.63, 12.77, 48.85]], "largest_force_eV_per_A": 0.023}, "notes_on_the_results": {"warnings": ["Alone, the slab of Si₃Ge has states deep in its gap, as a face that isn't fully reconstructed does. Its bare levels, the dipole and the work may therefore be far from a real surface's, and so may the line-up where the crystals hardly bond."]}, "run_times": ["structure search with the learned potential PET-MAD and D3 (228 atoms): 578 s on 16 vCPUs (AMD EPYC).", "r²SCAN+rVV10 potentials and edges of a bulk crystal in our DFT code, 2 runs (2 to 4 atoms): 4 to 5 s each on 16 vCPUs (AMD EPYC).", "HSE06 band edges of a bulk crystal in our DFT code, 2 runs (2 to 4 atoms): 7 to 8 s each on 16 vCPUs (AMD EPYC).", "r²SCAN+rVV10 relaxation of a slab in our DFT code, 3 runs (72 to 228 atoms): 44 to 983 s each on 16 vCPUs (AMD EPYC).", "r²SCAN+rVV10 single point of a slab in our DFT code (228 atoms): 174 s on 60 vCPUs (Intel Xeon).", "r²SCAN+rVV10 single point of a slab in our DFT code, 2 runs (72 to 156 atoms): 75 to 153 s each on 16 vCPUs (AMD EPYC)."]}